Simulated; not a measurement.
{"reaction": "Ir(EtCp)(CO)2 + H → Ir(cyclo[C(CHCH3)CHCHCHCH])(CO)2 + H2", "what": "Abstraction in the gas: H takes H from C.", "abbreviations": {"EtCp": "ethylcyclopentadienyl, C7H9"}, "about": "One reaction of two uncharged molecules in the gas. The first is a precursor for atomic layer or chemical vapour deposition, a fragment of one or the product of its earlier exchanges, and the other a co-reactant, etchant, by-product or radical that it may meet. Such reactions run where doses overlap, and are only analogues of those on a surface. The reaction was listed by rule, so the same pair may react faster in another way, and its molecules may never have been made. Each is taken as a monomer, though some, such as BH3 and many of Al's, dimerise. Formulas show which atoms are joined, and no multiple bonds.", "method": {"program": "PySCF 2.15.1, in Gaussian basis sets with density fitting. Elements beyond Kr have scalar-relativistic core potentials, and lighter ones no relativity.", "search": "The learned potential OrbMol-v2 searched each molecule's shapes, conformers and spins. It sought the path from random guesses with the bonds half made, and by drawing the free molecules together, and followed each saddle down on both sides. Isomers of one complex are taken to interconvert freely.", "structures": "The lowest few forms of each molecule and the lowest path's saddles were relaxed in ωB97X-D3(BJ), in def2-TZVP with def2-SVP on C and H. So were that path's intermediates, and the reactants' complex and the deepest one where the potential binds them by over 34 kJ/mol, in one whole spin. That functional also gave the harmonic vibrations (by finite differences), the dipoles, the Mayer bond orders and the Hirshfeld charges, whose free atoms are spherical, spin-restricted Hartree–Fock ones.", "energies": "Single points on those structures in def2-TZVPD, with no counterpoise correction. ωB97M-V is the main method, and each molecule has the spin that is lowest in it. Open shells are unrestricted, and so is a singlet saddle, pair's complex or molecule with a partly filled d shell, where ωB97X-D3(BJ) finds that lower. Those states were tested for stability only in that functional, from which the others start. The d⁰ molecules of Cr, Ru and Os were tested too, unless a doubt says otherwise, but are taken as open shells only where all four functionals prefer that by 8 kJ/mol or more, since exact exchange favours it. Other singlet molecules are restricted and untested. r²SCAN has no exact exchange, and usually puts barriers too low. Spin–orbit coupling is left out, but for the levels of free O, OH and halogen atoms, which are from separate first-order PBE0 runs in our DFT code.", "thermal_terms": "Ideal gases at 1 bar, of rigid rotors with unscaled harmonic vibrations, each in one conformer. The entropy of modes under about 100 cm⁻¹ is damped by Grimme's formula. All the methods share these terms.", "rates": "Transition-state theory from the free reactants over each saddle, with Eckart's tunnelling. That is in series with their meeting, as hard spheres 5 Å across, and with the products' parting, by detailed balance with such a meeting (or for a single product, with its falling apart at kT/h). They're forward rates, in the limit of high pressure, with any complex in a steady state. An error of 10 kJ/mol changes one eightfold at 300 °C. The shared entropies' error can be tenfold too, and isn't in the spread."}, "known_errors": ["Against measurements on small molecules, ωB97M-V missed three of our five marks. Its reaction enthalpies are off by 7 kJ/mol on average (8%) in 27 cases with no transition metal, which passed, and by 20 (24%) in 14 with one, which missed. Its 16 rates of abstraction are off threefold on average, which passed. Its 12 other rates are off twentyfold, and their changes between like cases by 106%, which missed. The worst are its only two of transition metals: Ti(NMe2)4 with NH3 is ten million times too slow, for no known reason, and Fe(CO)4 with H2, which changes spin, 20,000 times too fast. Its 20 activation energies are off by 7 kJ/mol (42%), which missed. In that order CCSD(T), which lacks that Ti case, is off by 6%, 16%, elevenfold, eightfold and 21%. Four more cases have no calculated rate. Nearly all the rates are of silanes and germanes, and none is of Mo, W, Ru, Rh or Ir, nor of an exchange between centres, a silylation, an addition to an oxo or a transfer of O.", "In 47 random cases with a rate, most of them small, a separate search from other random starts gave one over ten times higher in 1 (2%), by 300,000 times, and over ten times lower in 2.", "DFT refines only the potential's lowest saddle for a stage, unless that fails. "], "molecules": {"Ir(EtCp)(CO)2": {"spin": "singlet", "reacting_bonds": ["C–H 1.10 Å, order 0.94"], "charges_e": ["Ir +0.04", "C -0.07"], "dipole_D": 3.84, "symmetry_number": 1}, "H": {"spin": "doublet", "dipole_D": 0.0, "symmetry_number": 1}, "Ir(cyclo[C(CHCH3)CHCHCHCH])(CO)2": {"spin": "doublet", "charges_e": ["Ir +0.05"], "dipole_D": 3.31, "symmetry_number": 1}, "H2": {"spin": "singlet", "reacting_bonds": ["H–H 0.76 Å, order 1.00"], "dipole_D": 0.0, "symmetry_number": 2}}, "reaction_enthalpy_at_298_K_kJ_mol": {"ωB97M-V": -58.5, "PW6B95-D3(BJ)": -71.0, "PBE0-D3(BJ)": -61.8, "r²SCAN-D4": -83.9, "range": "25.4 kJ/mol, 37% of their mean size", "signs": "agree"}, "of_which_zero_point_kJ_mol": -11.3, "reaction_entropy_at_298_K_J_mol_K": 31.8, "ωB97M-V_reaction_free_energy_at_1_bar_kJ_mol": {"100 °C": -70.3, "200 °C": -73.6, "300 °C": -77.0, "400 °C": -80.4}, "paths": [{"whole_spin": "doublet", "tries": 208, "path": "The lowest found. A lower one may exist.", "stages": [{"saddle_between": "the reactants' complex and the products' complex, by descents on the potential, whose saddle is like this one", "imaginary_mode_cm-1": "1409i", "enthalpy_over_the_free_reactants_at_298_K_kJ_mol": {"ωB97M-V": 23.9, "PW6B95-D3(BJ)": 13.8, "PBE0-D3(BJ)": 9.4, "r²SCAN-D4": -8.1, "range": "32.0 kJ/mol, 232% of their mean size", "signs": "differ"}, "of_which_zero_point_kJ_mol": -6.9, "entropy_at_298_K_J_mol_K": -99.5, "parting": ["C–H 1.29 Å, order 0.54"], "forming": ["H–H 0.99 Å, order 0.45"], "charge_on_the_first_reactants_atoms_e": 0.02, "spin_on_them": 0.54, "structure_Å": "Ir 0.00 0.00 0.00; C 3.50 2.03 0.94; H 3.02 2.27 -0.02; H 3.31 2.88 1.63; H 4.58 1.97 0.78; C 2.96 0.74 1.51; H 3.49 0.39 2.41; H 3.30 -0.18 0.67; C 1.49 0.63 1.66; C 0.76 -0.56 2.03; H 1.22 -1.53 2.25; C -0.62 -0.25 2.18; H -1.42 -0.92 2.50; C -0.78 1.11 1.78; H -1.71 1.67 1.76; C 0.53 1.66 1.49; H 0.74 2.69 1.20; C 0.71 -1.30 -1.12; O 1.15 -2.11 -1.80; C -1.04 0.61 -1.41; O -1.70 1.01 -2.27; H 3.56 -0.85 -0.02"}], "lowest_complexes_found": [{"what": "the reactants' complex", "enthalpy_over_the_free_reactants_at_298_K_kJ_mol": {"ωB97M-V": -106.8, "PW6B95-D3(BJ)": -105.6, "PBE0-D3(BJ)": -106.1, "r²SCAN-D4": -120.0, "range": "14.4 kJ/mol, 13% of their mean size", "signs": "agree"}, "entropy_at_298_K_J_mol_K": -94.5, "parting": ["C–H 1.10 Å, order 0.94"], "forming": ["H–H 4.15 Å, order 0.00"], "other_bonds_between_the_two": ["Ir–H 1.59 Å, order 0.85"], "charge_on_the_first_reactants_atoms_e": 0.04, "spin_on_them": 1.0}]}], "rates": {"°C": [100, 200, 300, 400], "log10_rate_constant_cm3_per_molecule_and_s": {"ωB97M-V": [-14.4, -13.7, -13.2, -12.8], "PW6B95-D3(BJ)": [-13.0, -12.6, -12.3, -12.0], "PBE0-D3(BJ)": [-12.5, -12.2, -11.9, -11.7], "r²SCAN-D4": [-10.5, -10.5, -10.5, -10.5], "range": [3.9, 3.2, 2.7, 2.3]}, "ωB97M-V_log10_chance_per_collision": [-5.7, -5.1, -4.6, -4.3], "ωB97M-V_limited_at_300_°C_by": "a saddle", "ωB97M-V_tunnelling_factor_at_the_highest_saddle": [3.7, 2.2, 1.7, 1.5]}, "run_times": ["search over shapes, conformers and spins, with the learned potential OrbMol-v2, 3 runs (2 to 21 atoms): 12 to 194 s each on 4 vCPUs (AMD EPYC, Intel Xeon).", "ωB97X-D3(BJ) relaxations and vibrations, and single points in four functionals, in PySCF, 2 runs (20 to 21 atoms): 3,504 to 4,526 s each on 8 vCPUs (AMD EPYC).", "ωB97X-D3(BJ) relaxations and vibrations, and single points in four functionals, in PySCF, 2 runs (1 to 2 atoms): 3 to 8 s each on 4 vCPUs (AMD EPYC).", "search for a reaction's path, with the learned potential OrbMol-v2, 2 runs (22 atoms): 743 to 952 s each on 16 vCPUs (AMD EPYC).", "ωB97X-D3(BJ) saddle search and vibrations, and single points in four functionals, in PySCF (22 atoms): 3,567 s on 8 vCPUs (Intel Xeon).", "ωB97X-D3(BJ) relaxation of a complex, its vibrations, and single points in four functionals, in PySCF (22 atoms): 6,335 s on 8 vCPUs (Intel Xeon)."]}